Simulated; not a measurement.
{"formula": "Cs2NaAlH6", "space_group": "R-3m", "property": "Bader charges", "method": {"name": "r²SCAN, with Bader's analysis of the density", "program": "our DFT code", "known_error": "In our tests on over 100 crystals, our DFT code's and VASP's mean charges of an element differed by 0.01 e in the median, and by about 0.3 e at most, in perchlorates, where our DFT code's match a calculation with all the electrons."}, "notes": ["A Bader charge is not an oxidation state: in a salt it's usually smaller, and in an alloy it also counts how the atoms share the space.", "Our own script averages the atoms' charges, and gives any maximum of the density on a bond between two like atoms of a non-metal or metalloid to those atoms.", "The remaining notes are on the crystal's structure and ground state.", "The gap in r²SCAN is typically 20 to 30% too narrow, by our tests."], "caution": "The crystal's structure or ground state is in some doubt; see the notes after the results.", "structure": {"cell": {"a": 6.147, "c": 29.805}, "sites": [["Cs", "6c", 0, 0, 0.1285], ["Cs", "6c", 0, 0, 0.2838], ["Na", "6c", 0, 0, 0.4042], ["Al", "3a", 0, 0, 0], ["Al", "3b", 0, 0, 0.5], ["H", "18h", 0.1342, 0.8658, 0.4649], ["H", "18h", 0.1383, 0.8617, 0.034]], "relaxed_in": "r²SCAN", "starting_structure": "a guess, made by putting other elements into another crystal's structure, and relaxing or resizing it with learned potentials"}, "values": {"mean_charges_e": {"Cs": 0.77, "Na": 0.84, "Al": 2.33, "H": -0.78}, "mean_basin_volumes_Å3": {"Cs": 35.3, "Na": 9.6, "Al": 4.8, "H": 12.9}}, "ground_state": {"method": "r²SCAN", "program": "our DFT code", "energy_above_hull_meV_per_atom": 0, "magnetic_order": "none"}, "notes_on_the_results": {"notes": ["The remaining notes are on the crystal's structure and ground state.", "Learned potentials relaxed some other structures of this formula and put them higher, and DFT didn't calculate them, so one may still be lower."]}, "run_times": {"this_property": ["Our DFT code, r²SCAN single point with Bader charges (20 atoms, 108 k-points): 10 s on 4 vCPUs (AMD EPYC)."]}}